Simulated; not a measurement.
{"material": "I4₁/a ZrGeO₄(001) on Pnma GeS(001)", "family": "junctions of semiconductors and insulators", "design": {"substrate": "GeS", "film": "ZrGeO4", "fit": 1}, "method": "One abrupt interface between two stoichiometric slabs in vacuum, at 0 K, with the film strained to the substrate. Indices are on the axes of each space group's standard setting. Each crystal was relaxed beforehand in r²SCAN+rVV10 in VASP. The learned potential PET-MAD ranked its faces and endings, and with D3 chose the arrangement, and but for magnetic metals and some other magnets set the film's thinning and inner displacements and each slab's far face, which DFT holds as they are. r²SCAN+rVV10 in our DFT code (PAW, 480 eV, dipole correction) relaxed up to 6 Å on each side of the interface, and the same atoms of each slab alone, for up to three pairs of endings. The values are those of the pair with the highest work of separation less the cost of its two cuts, which is the potential's less what the bare slabs gain in DFT. Band edges are those of the unstrained bulk crystals in HSE06, plus any spin–orbit shift from r²SCAN in VASP, lined up by the atoms' potentials in each slab's middle, and followed to the interface along any field there.", "check_against_measurements": {"summary": "The valence offsets were compared with published measurements on 103 pairs, whatever face was measured, and the conduction offsets on 40, many of them derived from measured gaps. They were 0.91 and 0.93 eV off (root mean square). Half of the valence offsets were within 0.38 eV, but 19 missed by over 1 eV, and the worst by 3.9 eV. Sorted afterwards, those with a face that is said to be made neutral by a partly filled plane, or with a warning of a field, did no better than predicting no change, and those with a gap of over 6 eV were about 1.2 eV off. The work and the dipole are unchecked. About a fifth of the library was added after this comparison: most of its magnets, ordered alloys and semimetals, every crystal of over 24 atoms, and those with Pr, Nd or a noble gas.", "properties": {"valence offset": {"bar": "missed, with a mean error in a change of 0.92 eV, against a bar of 0.35 and 1.76 for predicting no change", "least_change_taken_as_resolved": "0.95 eV"}, "conduction offset": {"bar": "missed, with a mean error in a change of 0.70 eV, against a bar of 0.35 and 1.42 for predicting no change", "least_change_taken_as_resolved": "0.95 eV"}}}, "known_limit": "Our DFT code often warns that a k-mesh, which is shifted off Γ, lacks the crystal's symmetry. For 107 bulk crystals with that warning, the HSE06 gaps were within 0.1 eV of VASP's. Its effect on the slabs is untested.", "warnings": ["Nothing tests how far the two crystals would react in time, or whether this interface could be grown. Other faces, endings or oxygen contents can give very different values."], "substrate": {"formula": "GeS", "space_group": "Pnma", "lattice_lengths_A": [10.519, 3.602, 4.409], "face": "(001)", "cells_in_the_ending": 1, "outer_planes_before_relaxing": "Ge, S₂ at 1.6 Å, Ge at 2.2 Å", "on_the_relaxed_bare_face": "each element's outermost atom lies at a depth of 0.0 Å for Ge and 1.2 Å for S", "hse06_gap_eV": 1.69, "r2scan_rvv10_gap_without_spin_orbit_coupling_eV": 1.3, "spin_orbit_coupling_included": true, "bare_ionisation_energy_eV": 5.1, "bare_electron_affinity_eV": 3.42}, "film": {"formula": "ZrGeO4", "space_group": "I4_1/a", "lattice_lengths_A": [4.869, 4.869, 10.553], "face": "(001)", "cells_in_the_ending": 1, "outer_planes_before_relaxing": "O₂, ZrGe at 0.9 Å, O₂ at 1.7 Å, O₂ at 2.6 Å", "on_the_relaxed_bare_face": "each element's outermost atom lies at a depth of 0.0 Å for O, 0.7 Å for Ge and 0.9 Å for Zr", "note": "The lattice lengths are the unstrained crystal's, and the bare levels the strained film's.", "hse06_gap_eV": 5.82, "r2scan_rvv10_gap_without_spin_orbit_coupling_eV": 4.63, "spin_orbit_coupling_included": true, "bare_ionisation_energy_eV": 8.84, "bare_electron_affinity_eV": 3.02}, "fit": "3 cells of ZrGeO₄(001) on 2 of GeS(001), with [110] along [010], in 75.8 Å² and 206 atoms; the film is strained by +4.6% and +1.8% in the plane and −2.4% along its normal", "values": {"valence_offset_eV": -3.48, "conduction_offset_eV": 0.65, "work_of_separation_J_per_m2": 0.42, "shortest_distance_across_A": 2.36, "interface_dipole_eV": 0.25, "alignment": "straddling (type I), with the lower conduction edge in GeS and the higher valence edge in GeS"}, "standard_errors": {}, "definitions": {"valence_offset_eV": "The film's valence edge less the substrate's.", "conduction_offset_eV": "The film's conduction edge less the substrate's.", "work_of_separation_J_per_m2": "The energy to part the interface into two relaxed slabs, with the film still strained.", "shortest_distance_across_A": "The shortest distance between an atom of the substrate and one of the film.", "interface_dipole_eV": "How far joining raises the film's levels against the substrate's, from where a common vacuum level puts them."}, "search": ["the learned potential PET-MAD, with D3's dispersion, relaxed 32 placings, and has a work of separation of 0.49 J/m² for this one", "GeS ends, before relaxing and in one cell of its face, in Ge, S₂ at 1.6 Å, Ge at 2.2 Å", "ZrGeO₄ ends, before relaxing and in one cell of its face, in O₂, ZrGe at 0.9 Å, O₂ at 1.7 Å, O₂ at 2.6 Å"], "other_endings": [], "bonding": "shortest distance across 2.36 Å (O–Ge, the film's atom first); contacts within 1.17 times their covalent radii and 0.7 Å of both atoms' shortest: Zr–Ge 1.3 per nm² at 3.04 Å", "structure": {"cell_A": [[-7.204, 0.0, 0.0], [-3.602, -10.519, 0.0], [0.0, 0.0, 56.0]], "symbols": "Ge S S Ge Ge S S Ge Ge S S Ge Ge S S Ge Ge S S Ge Ge S S Ge Ge S S Ge Ge S S Ge Ge S S Ge Ge S S Ge Ge S S Ge Ge S S Ge Ge S S Ge Ge S S Ge Ge S S Ge Ge S S Ge Ge S S Ge Ge S S Ge Ge S S Ge Ge S S Ge O O Zr Ge O O O O Zr Ge O O O O Zr Ge O O O O Zr Ge O O O O Zr Ge O O O O Zr Ge O O O O Zr Ge O O O O Zr Ge O O O O Zr Ge O O O O Zr Ge O O O O Zr Ge O O O O Zr Ge O O O O Zr Ge O O O O Zr Ge O O O O Zr Ge O O O O Zr Ge O O O O Zr Ge O O O O Zr Ge O O O O Zr Ge O O O O Zr Ge O O O O Zr Ge O O", "substrate_atoms": 80, "positions_from_the_learned_potential_A": [[-4.5, -10.05, 7.52], [-6.3, -9.04, 8.79], [-4.5, -1.59, 8.8], [-6.31, -6.6, 9.28], [-6.3, -1.27, 10.4], [-4.5, -6.89, 10.85], [-6.3, -3.63, 10.98], [-4.5, -9.26, 11.58], [-4.5, -3.94, 12.57], [-6.3, -8.91, 13.17], [-4.5, -1.59, 13.28], [-6.3, -6.56, 13.83], [-6.3, -1.3, 14.87], [-4.5, -6.85, 15.42], [-6.3, -3.66, 15.48], [-4.5, -9.22, 16.03], [-4.5, -3.96, 17.08], [-6.3, -8.92, 17.63], [-4.5, -1.59, 17.69], [-6.3, -6.56, 18.24], [-6.3, -1.3, 19.28], [-4.5, -6.85, 19.83], [-6.3, -3.66, 19.89], [-4.5, -9.22, 20.44], [-4.5, -3.96, 21.49], [-6.3, -8.92, 22.04], [-4.5, -1.59, 22.1], [-6.3, -6.56, 22.65], [-6.3, -1.3, 23.69], [-4.5, -6.85, 24.23], [-6.29, -3.64, 24.33], [-4.48, -9.22, 24.97], [-4.44, -3.96, 25.84], [-6.31, -8.95, 26.56], [-4.45, -1.61, 26.54], [-6.27, -6.61, 27.12], [-6.32, -1.38, 28.09], [-4.44, -7.03, 28.75], [-6.37, -3.76, 28.12], [-4.73, -5.26, 30.21], [-8.1, -10.05, 7.52], [-9.9, -9.04, 8.79], [-0.9, -1.59, 8.8], [-2.7, -6.6, 9.28], [-2.7, -1.27, 10.4], [-8.11, -6.89, 10.85], [-2.7, -3.63, 10.98], [-8.1, -9.26, 11.58], [-8.1, -3.94, 12.57], [-9.9, -8.91, 13.17], [-0.9, -1.59, 13.28], [-2.7, -6.56, 13.83], [-2.7, -1.3, 14.87], [-8.1, -6.85, 15.42], [-2.7, -3.66, 15.48], [-8.1, -9.22, 16.03], [-8.1, -3.96, 17.08], [-9.91, -8.92, 17.63], [-0.9, -1.59, 17.69], [-2.7, -6.56, 18.24], [-2.7, -1.3, 19.28], [-8.1, -6.85, 19.83], [-2.7, -3.66, 19.89], [-8.1, -9.22, 20.44], [-8.1, -3.96, 21.49], [-9.91, -8.92, 22.04], [-0.9, -1.59, 22.1], [-2.7, -6.56, 22.65], [-2.7, -1.3, 23.69], [-8.1, -6.86, 24.23], [-2.69, -3.62, 24.22], [-8.11, -9.22, 24.95], [-8.05, -3.91, 26.02], [-9.88, -8.87, 26.54], [-0.95, -1.53, 26.48], [-2.67, -6.41, 27.14], [-2.68, -1.45, 28.18], [-8.08, -6.73, 28.76], [-2.69, -3.82, 28.53], [-7.98, -4.48, 29.61], [-4.8, -4.28, 48.48], [-8.13, -3.98, 48.48], [-2.86, -4.13, 47.57], [-6.47, -4.13, 47.82], [-2.57, -6.09, 46.9], [-3.16, -2.17, 46.9], [-1.44, -3.92, 45.87], [-4.28, -4.35, 45.87], [-4.66, -2.38, 45.1], [-4.66, -5.89, 45.05], [-2.63, -2.02, 44.25], [-3.09, -6.25, 44.25], [-8.51, -4.5, 43.35], [-4.41, -3.77, 43.36], [-6.46, -4.13, 42.5], [-2.86, -4.13, 42.53], [-2.49, -2.61, 41.65], [-3.23, -5.65, 41.65], [-5.03, -3.9, 40.78], [-7.9, -4.37, 40.78], [-1.06, -2.38, 39.93], [-8.26, -5.89, 39.9], [-2.61, -5.53, 39.08], [-3.11, -2.74, 39.08], [-4.91, -4.5, 38.21], [-8.02, -3.77, 38.21], [-2.86, -4.13, 37.35], [-6.46, -4.13, 37.38], [-2.49, -6.12, 36.5], [-3.23, -2.15, 36.5], [-1.43, -3.92, 35.6], [-4.29, -4.36, 35.58], [-4.67, -2.39, 34.81], [-4.68, -5.88, 34.73], [-2.64, -2.06, 33.99], [-3.08, -6.24, 33.93], [-8.5, -4.45, 32.95], [-4.48, -3.81, 32.98], [-6.52, -4.04, 32.26], [-2.88, -4.03, 32.19], [-2.69, -2.48, 31.37], [-3.15, -5.64, 31.31], [-8.4, -7.79, 48.48], [-4.53, -7.49, 48.48], [-6.47, -7.64, 47.57], [-2.86, -7.64, 47.82], [-6.17, -9.6, 46.9], [-6.76, -5.68, 46.9], [-5.04, -7.43, 45.87], [-7.89, -7.85, 45.87], [-8.26, -5.89, 45.1], [-8.26, -9.39, 45.05], [-6.24, -5.52, 44.25], [-6.69, -9.76, 44.25], [-4.91, -8.0, 43.35], [-8.02, -7.28, 43.36], [-2.86, -7.64, 42.5], [-6.46, -7.64, 42.53], [-6.09, -6.12, 41.65], [-6.83, -9.16, 41.65], [-8.63, -7.4, 40.78], [-4.29, -7.87, 40.78], [-4.66, -5.88, 39.93], [-4.66, -9.39, 39.9], [-6.22, -9.03, 39.08], [-6.71, -6.25, 39.08], [-8.51, -8.0, 38.21], [-4.41, -7.28, 38.21], [-6.46, -7.64, 37.35], [-2.86, -7.64, 37.38], [-6.09, -9.62, 36.5], [-6.83, -5.65, 36.5], [-5.04, -7.41, 35.58], [-7.88, -7.84, 35.57], [-8.26, -5.87, 34.8], [-8.23, -9.4, 34.79], [-6.26, -5.54, 33.92], [-6.68, -9.72, 33.97], [-4.83, -8.03, 32.96], [-8.02, -7.39, 32.81], [-2.82, -7.75, 32.33], [-6.41, -7.82, 32.08], [-6.05, -6.26, 31.29], [-6.57, -9.39, 31.3], [-1.2, -0.77, 48.48], [-4.53, -0.48, 48.48], [-6.47, -0.63, 47.57], [-2.86, -0.63, 47.82], [-6.17, -2.59, 46.9], [-3.16, -9.18, 46.9], [-5.04, -0.41, 45.87], [-0.68, -0.84, 45.87], [-4.66, -9.39, 45.1], [-1.06, -2.38, 45.05], [-9.84, -9.03, 44.25], [-6.69, -2.74, 44.25], [-4.91, -0.99, 43.35], [-0.81, -0.27, 43.36], [-2.86, -0.62, 42.5], [-6.46, -0.62, 42.53], [-9.7, -9.62, 41.65], [-6.83, -2.15, 41.65], [-1.43, -0.39, 40.78], [-4.29, -0.86, 40.78], [-8.26, -9.39, 39.93], [-4.66, -2.38, 39.9], [-6.22, -2.02, 39.08], [-10.31, -9.75, 39.08], [-1.31, -0.99, 38.21], [-4.41, -0.27, 38.21], [-6.46, -0.62, 37.35], [-2.86, -0.62, 37.38], [-6.09, -2.61, 36.5], [-3.23, -9.16, 36.5], [-5.03, -0.41, 35.6], [-0.68, -0.84, 35.61], [-4.66, -9.39, 34.81], [-1.06, -2.37, 34.79], [-9.81, -9.05, 33.98], [-6.7, -2.72, 33.96], [-4.86, -0.9, 32.96], [-0.83, -0.35, 32.98], [-2.85, -0.65, 32.32], [-6.45, -0.61, 32.13], [-9.9, -9.53, 31.37], [-6.62, -2.18, 31.35]], "relaxed_positions_A": [[-4.5, -10.05, 7.52], [-6.3, -9.04, 8.79], [-4.5, -1.59, 8.8], [-6.31, -6.6, 9.28], [-6.3, -1.27, 10.4], [-4.5, -6.89, 10.85], [-6.3, -3.63, 10.98], [-4.5, -9.26, 11.58], [-4.5, -3.94, 12.57], [-6.3, -8.91, 13.17], [-4.5, -1.59, 13.28], [-6.3, -6.56, 13.83], [-6.3, -1.3, 14.87], [-4.5, -6.85, 15.42], [-6.3, -3.66, 15.48], [-4.5, -9.22, 16.03], [-4.5, -3.96, 17.08], [-6.3, -8.92, 17.63], [-4.5, -1.59, 17.69], [-6.3, -6.56, 18.24], [-6.3, -1.3, 19.28], [-4.5, -6.85, 19.83], [-6.3, -3.66, 19.89], [-4.5, -9.22, 20.44], [-4.5, -3.96, 21.49], [-6.3, -8.92, 22.04], [-4.5, -1.59, 22.1], [-6.3, -6.56, 22.65], [-6.3, -1.3, 23.69], [-4.51, -6.87, 24.24], [-6.3, -3.66, 24.31], [-4.49, -9.21, 24.98], [-4.49, -4.0, 25.86], [-6.31, -8.95, 26.59], [-4.49, -1.6, 26.54], [-6.3, -6.61, 27.14], [-6.32, -1.45, 28.15], [-4.48, -6.88, 28.78], [-6.3, -3.87, 28.2], [-4.54, -4.76, 29.77], [-8.1, -10.05, 7.52], [-9.9, -9.04, 8.79], [-0.9, -1.59, 8.8], [-2.7, -6.6, 9.28], [-2.7, -1.27, 10.4], [-8.11, -6.89, 10.85], [-2.7, -3.63, 10.98], [-8.1, -9.26, 11.58], [-8.1, -3.94, 12.57], [-9.9, -8.91, 13.17], [-0.9, -1.59, 13.28], [-2.7, -6.56, 13.83], [-2.7, -1.3, 14.87], [-8.1, -6.85, 15.42], [-2.7, -3.66, 15.48], [-8.1, -9.22, 16.03], [-8.1, -3.96, 17.08], [-9.91, -8.92, 17.63], [-0.9, -1.59, 17.69], [-2.7, -6.56, 18.24], [-2.7, -1.3, 19.28], [-8.1, -6.85, 19.83], [-2.7, -3.66, 19.89], [-8.1, -9.22, 20.44], [-8.1, -3.96, 21.49], [-9.91, -8.92, 22.04], [-0.9, -1.59, 22.1], [-2.7, -6.56, 22.65], [-2.7, -1.3, 23.69], [-8.1, -6.87, 24.24], [-2.71, -3.65, 24.26], [-8.11, -9.21, 24.97], [-8.11, -4.0, 25.88], [-9.9, -8.91, 26.59], [-0.94, -1.59, 26.54], [-2.7, -6.53, 27.12], [-2.71, -1.42, 28.15], [-8.12, -6.82, 28.8], [-2.72, -3.87, 28.46], [-8.01, -4.62, 29.65], [-4.76, -4.26, 48.44], [-8.08, -3.97, 48.44], [-2.82, -4.12, 47.53], [-6.42, -4.12, 47.77], [-2.52, -6.08, 46.86], [-3.12, -2.15, 46.86], [-1.4, -3.9, 45.83], [-4.24, -4.33, 45.83], [-4.62, -2.36, 45.05], [-4.62, -5.87, 45.0], [-2.59, -2.0, 44.21], [-3.04, -6.23, 44.21], [-8.47, -4.48, 43.31], [-4.37, -3.76, 43.31], [-6.42, -4.11, 42.45], [-2.81, -4.11, 42.48], [-2.45, -2.59, 41.61], [-3.18, -5.63, 41.61], [-4.98, -3.88, 40.74], [-7.85, -4.35, 40.74], [-1.01, -2.36, 39.89], [-8.22, -5.87, 39.86], [-2.57, -5.51, 39.03], [-3.06, -2.72, 39.03], [-4.87, -4.48, 38.16], [-7.97, -3.76, 38.16], [-2.81, -4.11, 37.31], [-6.42, -4.11, 37.34], [-2.45, -6.1, 36.46], [-3.18, -2.13, 36.46], [-1.38, -3.89, 35.58], [-4.24, -4.34, 35.57], [-4.62, -2.37, 34.73], [-4.62, -5.86, 34.7], [-2.59, -2.01, 33.96], [-3.03, -6.21, 33.91], [-8.43, -4.38, 32.97], [-4.39, -3.81, 32.97], [-6.41, -4.1, 32.19], [-2.8, -4.05, 32.14], [-2.65, -2.46, 31.36], [-2.97, -5.64, 31.29], [-8.36, -7.77, 48.44], [-4.48, -7.47, 48.44], [-6.42, -7.62, 47.53], [-2.82, -7.62, 47.77], [-6.12, -9.58, 46.86], [-6.72, -5.66, 46.86], [-5.0, -7.41, 45.83], [-7.84, -7.84, 45.83], [-8.22, -5.87, 45.05], [-8.22, -9.38, 45.0], [-6.19, -5.5, 44.21], [-6.64, -9.74, 44.21], [-4.87, -7.98, 43.31], [-7.97, -7.26, 43.31], [-2.81, -7.62, 42.45], [-6.42, -7.62, 42.48], [-6.05, -6.1, 41.61], [-6.78, -9.14, 41.61], [-8.59, -7.39, 40.74], [-4.25, -7.85, 40.74], [-4.62, -5.87, 39.89], [-4.62, -9.37, 39.86], [-6.17, -9.02, 39.03], [-6.67, -6.23, 39.03], [-8.47, -7.98, 38.16], [-4.37, -7.26, 38.16], [-6.42, -7.62, 37.31], [-2.81, -7.62, 37.34], [-6.05, -9.6, 36.46], [-6.78, -5.63, 36.46], [-4.98, -7.39, 35.56], [-7.84, -7.83, 35.55], [-8.21, -5.85, 34.72], [-8.21, -9.37, 34.71], [-6.2, -5.51, 33.93], [-6.63, -9.71, 33.94], [-4.81, -7.94, 32.91], [-8.01, -7.36, 32.87], [-2.8, -7.65, 32.23], [-6.41, -7.69, 32.04], [-6.2, -6.09, 31.33], [-6.55, -9.3, 31.3], [-1.16, -0.76, 48.44], [-4.48, -0.46, 48.44], [-6.42, -0.61, 47.53], [-2.82, -0.61, 47.77], [-6.12, -2.57, 46.86], [-3.12, -9.17, 46.86], [-5.0, -0.39, 45.83], [-0.64, -0.82, 45.83], [-4.62, -9.37, 45.05], [-1.01, -2.36, 45.0], [-9.79, -9.01, 44.21], [-6.64, -2.72, 44.21], [-4.87, -0.97, 43.31], [-0.77, -0.25, 43.31], [-2.81, -0.61, 42.45], [-6.42, -0.61, 42.48], [-9.65, -9.6, 41.61], [-6.78, -2.13, 41.61], [-1.38, -0.37, 40.74], [-4.25, -0.84, 40.74], [-8.22, -9.37, 39.89], [-4.62, -2.36, 39.86], [-6.17, -2.0, 39.03], [-10.27, -9.74, 39.03], [-1.26, -0.97, 38.16], [-4.37, -0.25, 38.16], [-6.42, -0.61, 37.31], [-2.81, -0.61, 37.34], [-6.05, -2.59, 36.46], [-3.18, -9.14, 36.46], [-4.99, -0.38, 35.57], [-0.63, -0.83, 35.57], [-4.61, -9.37, 34.73], [-1.0, -2.36, 34.72], [-9.79, -9.01, 33.94], [-6.63, -2.7, 33.93], [-4.82, -0.86, 32.92], [-0.79, -0.32, 32.93], [-2.8, -0.6, 32.26], [-6.41, -0.59, 32.06], [-9.86, -9.49, 31.33], [-6.56, -2.18, 31.31]], "largest_force_eV_per_A": 0.231}, "notes_on_the_results": {"warnings": ["In the slab of ZrGeO₄, the elements' potentials have shifted from the bulk's by amounts that differ by 0.38 eV, and their mean places its edges."]}, "run_times": ["structure search with the learned potential PET-MAD and D3 (206 atoms): 528 s on 16 vCPUs (AMD EPYC).", "r²SCAN+rVV10 potentials and edges of a bulk crystal in our DFT code, 2 runs (8 to 12 atoms): 6 s each on 16 vCPUs (AMD EPYC, Intel Xeon).", "HSE06 band edges of a bulk crystal in our DFT code, 2 runs (8 to 12 atoms): 6 to 14 s each on 16 vCPUs (AMD EPYC).", "r²SCAN+rVV10 relaxation of a slab in our DFT code, 3 runs (80 to 206 atoms): 161 to 3,837 s each on 16 vCPUs (Intel Xeon).", "r²SCAN+rVV10 single point of a slab in our DFT code, 3 runs (80 to 206 atoms): 63 to 437 s each on 16 vCPUs (Intel Xeon)."]}